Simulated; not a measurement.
{"formula": "ScRh6Sn4", "space_group": "P-6m2", "property": "Bader charges", "method": {"name": "r²SCAN, with Bader's analysis of the density", "program": "our DFT code", "known_error": "In our tests on over 100 crystals, our DFT code's and VASP's mean charges of an element differed by 0.01 e in the median, and by about 0.3 e at most, in perchlorates, where our DFT code's match a calculation with all the electrons."}, "notes": ["Sites are numbered by element in the order of the structure's list, and are given only where an element's atoms differ by 0.05 e or more.", "A Bader charge is not an oxidation state: in a salt it's usually smaller, and in an alloy it also counts how the atoms share the space.", "Our own script averages the atoms' charges, and gives any maximum of the density on a bond between two like atoms of a non-metal or metalloid to those atoms.", "Electrons between the atoms, as in an electride, count as an atom's unless the density has a maximum there.", "The values leave out spin–orbit coupling."], "values": {"mean_charges_e": {"Sc": 1.65, "Rh": -0.63, "Sn": 0.53}, "charges_of_unlike_sites_e": {"Rh1": -0.55, "Rh2": -0.71, "Sn1": 0.75, "Sn2": 0.46}, "mean_basin_volumes_Å3": {"Sc": 13.1, "Rh": 18.9, "Sn": 17.2}}, "structure": {"cell": {"a": 7.606, "c": 3.902}, "sites": [["Sc", "1a", 0, 0, 0], ["Rh", "3j", 0.5331, 0.4669, 0], ["Rh", "3k", 0.1971, 0.8029, 0.5], ["Sn", "1c", "1/3", "2/3", 0], ["Sn", "3k", 0.807, 0.193, 0.5]], "relaxed_in": "r²SCAN", "starting_structure": "a guess, made by putting other elements into a known structure and scaling its cell"}, "ground_state": {"method": "r²SCAN", "program": "our DFT code", "energy_above_hull_meV_per_atom": 151, "magnetic_order": "none"}, "run_times": {"this_property": ["Our DFT code, r²SCAN single point with Bader charges (11 atoms, 637 k-points): 74 s on 4 vCPUs (Intel Xeon)."]}}